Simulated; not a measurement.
{"formula": "Fr2GeF6", "space_group": "P-3m1", "property": "effective masses", "method": {"name": "r²SCAN without spin–orbit coupling or phonons, as the bare bands' conductivity masses, averaged over each edge's carriers at 300 K", "program": "The DFT code and BoltzTraP2 26.3.1"}, "notes": ["A carrier's mass is the harmonic mean over directions.", "The distance to the next band is the least at one k-point, among the states within 0.1 eV of the edge.", "Spin–orbit coupling on its heavy atoms can change the masses markedly.", "The remaining notes are on the crystal's structure and ground state.", "Nearly all the compounds of Fr from which the hull is built are copies of like elements' compounds, so a missing competing phase is likelier than usual.", "The gap of a halide in r²SCAN is typically 25 to 35% too narrow, by our tests.", "With spin–orbit coupling a gap in r²SCAN is usually too narrow, so it needn't be nearer the real one than the gap without."], "caution": "Some of these results are doubtful; see the notes after them.", "values": {"electron_mass_mₑ": 0.46, "electron_masses_by_direction_mₑ": {"in the ab plane": 0.47, "along c": 0.44}, "electron_density_of_states_mass_mₑ": 0.45, "effective_density_of_conduction_states_at_300_K_per_cm3": 7.7e+18, "conduction_bottom_at": "Γ", "distance_to_the_next_conduction_band_eV": 2.43, "hole_mass_mₑ": 22, "hole_masses_by_direction_mₑ": {"in the ab plane": 19, "along c": 32}, "hole_density_of_states_mass_mₑ": 21, "effective_density_of_valence_states_at_300_K_per_cm3": 2.4e+21, "valence_top_at": "Γ", "distance_to_the_next_valence_band_eV": 0.0}, "structure": {"cell": {"a": 6.276, "c": 5.084}, "sites": [["Fr", "2d", "1/3", "2/3", 0.3012], ["Ge", "1a", 0, 0, 0], ["F", "6i", 0.1374, 0.8626, 0.7986]], "relaxed_in": "r²SCAN", "starting_structure": "a guess, made by putting other elements into another crystal's structure, with its cell estimated from like compounds, by learned potentials and a fit to DFT's volumes"}, "ground_state": {"method": "r²SCAN", "program": "dft", "energy_above_hull_meV_per_atom": 10, "magnetic_order": "none"}, "notes_on_the_results": {"notes": ["Two bands meet at the valence top, to within 5 meV.", "The remaining notes are on the crystal's structure and ground state.", "The crystal lies 10 meV per atom above another structure of this formula, one built by analogy with a form of Cs₂GeF₆, in space group Fm-3m."], "on_the_method": {"known_error": "We have no test on bands as narrow as its holes', whose masses depend strongly on the functional, and whose real carriers often hop as small polarons, while in our tests the electrons' masses of 12 semiconductors were 8% off HSE06's."}}, "run_times": {"this_property": ["r²SCAN single point with band energies, 3 runs (9 atoms, 80 k-points): from 17 s (bands at 53 k-points) to 25 s (bands at 63 k-points) on 4 vCPUs (Intel Xeon), summing to 60 s.", "r²SCAN single point with band energies, 2 runs (9 atoms, 80 k-points, bands at 320 k-points): 17 to 26 s each on 16 vCPUs (Intel Xeon).", "BoltzTraP2, band interpolation and Boltzmann transport (9 atoms, 7 bands, 143 irreducible k-points): 6 s on 4 vCPUs (AMD EPYC).", "Together these used 16 vCPU-minutes."]}}